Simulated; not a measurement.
{"formula": "Zr2NbGe", "space_group": "P4/mmm", "property": "orbital make-up of the electronic states", "method": {"name": "r²SCAN, with Löwdin's projections of the states", "program": "our DFT code", "known_error": "In our tests on 61 crystals, our DFT code and VASP agreed within 0.05 eV on a centre and 1 point on a share nine times in ten, but another choice of orbitals often changes a share by 10 to 60% of itself, and typically moves a centre by 0.1 eV, or by 0.3 for an early metal's d and 0.7 for a metal's p."}, "notes": ["Our DFT code projects the states on free atoms' orbitals, made orthogonal by Löwdin's method, and our own script averages over energy, so counts and shares are approximate.", "A shell's centre is the mean energy of the middle 80% of its filled states, over all its element's atoms, and its marks are the means around their 10% and 90% points. Its count includes its share of the bonds, so a formally empty shell has one too.", "Energies are from the Fermi level, and states are counted down to −17 eV. A shell may have gaps between its marks, so its centre is a mean and needn't be a level. Weight in a distant band can pull a mark far out, and the centre too.", "Densities of states are of both spins, and are converged to about 5%, except beside narrow peaks and in dips. Those at the Fermi level are averaged over about 0.1 eV, so beside a steep edge they take in its tail.", "The rest of the states lies in shells that aren't named, such as most elements' outer s, or in no orbital, as between the atoms. Most metals' empty p shells aren't projected on, so their neighbours' counts and shares take in part of that weight."], "structure": {"cell": {"a": 3.545, "c": 6.161}, "sites": [["Zr", "2g", 0, 0, 0.2604], ["Nb", "1c", 0.5, 0.5, 0], ["Ge", "1d", 0.5, 0.5, 0.5]], "relaxed_in": "r²SCAN", "starting_structure": "a guess, made by putting other elements into a known structure and scaling its cell"}, "values": {"filled_shells": {"Zr 4d": {"electrons_per_atom": 3.1, "centre_eV": -1.6, "lower_mark_eV": -4.5, "upper_mark_eV": -0.3}, "Nb 4d": {"electrons_per_atom": 4.3, "centre_eV": -1.22, "lower_mark_eV": -2.9, "upper_mark_eV": -0.3}, "Ge 4s": {"electrons_per_atom": 1.3, "centre_eV": -8.79, "lower_mark_eV": -9.7, "upper_mark_eV": -6.4}, "Ge 4p": {"electrons_per_atom": 3.0, "centre_eV": -2.67, "lower_mark_eV": -4.3, "upper_mark_eV": -0.6}}, "states_at_the_fermi_level_per_eV_per_atom": 0.83, "mean_states_per_eV_per_atom_in_ranges_from_the_fermi_level": {"−1.5 to 0 eV": 1.25, "−0.3 to 0 eV": 1.11, "0 to 0.3 eV": 0.54, "0 to 1.5 eV": 0.55}, "shares_at_the_fermi_level_percent": {"Zr 4d": 51, "Nb 4d": 32, "Ge 4p": 9, "Ge 4s": 1, "the rest": 7}, "states_at_the_fermi_level_per_eV_per_atom_of_its_element": {"Zr 4d": 0.84, "Nb 4d": 1.07, "Ge 4s": 0.017, "Ge 4p": 0.31}}, "ground_state": {"method": "r²SCAN", "program": "our DFT code", "energy_above_hull_meV_per_atom": 199, "magnetic_order": "none"}, "notes_on_the_results": {"notes": ["Within 1.5 eV of the Fermi level the density of states, per eV and atom and averaged over about 0.1 eV, is highest (1.59) at −0.55 eV. It stays above half of that from −1.78 to +0.03 eV, which reaches beyond those 1.5 eV. Within 1.5 eV of the Fermi level it is lowest (0.29) at +0.40 eV."]}, "run_times": {"this_property": ["Our DFT code, r²SCAN single point with density of states (4 atoms, 600 k-points, 3,971-point k-mesh for the density of states): 23 s on 4 vCPUs (AMD EPYC)."]}}